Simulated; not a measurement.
{"material": "P4/nmm BaZrN₂(001) on R3m BaTiO₃(11-20)", "family": "junctions of semiconductors and insulators", "design": {"substrate": "BaTiO3 R3m", "film": "BaZrN2", "fit": 1}, "method": "One abrupt interface between two stoichiometric slabs in vacuum, at 0 K, with the film strained to the substrate. Indices are on the axes of each space group's standard setting. Each crystal was relaxed beforehand in r²SCAN+rVV10 in VASP. The learned potential PET-MAD ranked its faces and endings, and with D3 chose the arrangement, and but for magnetic metals and some other magnets set the film's thinning and inner displacements and each slab's far face, which DFT holds as they are. r²SCAN+rVV10 in our DFT code (PAW, 480 eV, dipole correction) relaxed up to 6 Å on each side of the interface, and the same atoms of each slab alone, for up to three pairs of endings. The values are those of the pair with the highest work of separation less the cost of its two cuts, which is the potential's less what the bare slabs gain in DFT. Band edges are those of the unstrained bulk crystals in HSE06, plus any spin–orbit shift from r²SCAN in VASP, lined up by the atoms' potentials in each slab's middle, and followed to the interface along any field there.", "check_against_measurements": {"summary": "The valence offsets were compared with published measurements on 103 pairs, whatever face was measured, and the conduction offsets on 40, many of them derived from measured gaps. They were 0.91 and 0.93 eV off (root mean square). Half of the valence offsets were within 0.38 eV, but 19 missed by over 1 eV, and the worst by 3.9 eV. Sorted afterwards, those with a face that is said to be made neutral by a partly filled plane, or with a warning of a field, did no better than predicting no change, and those with a gap of over 6 eV were about 1.2 eV off. The work and the dipole are unchecked. About a fifth of the library was added after this comparison: most of its magnets, ordered alloys and semimetals, every crystal of over 24 atoms, and those with Pr, Nd or a noble gas.", "properties": {"valence offset": {"bar": "missed, with a mean error in a change of 0.92 eV, against a bar of 0.35 and 1.76 for predicting no change", "least_change_taken_as_resolved": "0.95 eV"}, "conduction offset": {"bar": "missed, with a mean error in a change of 0.70 eV, against a bar of 0.35 and 1.42 for predicting no change", "least_change_taken_as_resolved": "0.95 eV"}}}, "warnings": ["Nothing tests how far the two crystals would react in time, or whether this interface could be grown. Other faces, endings or oxygen contents can give very different values."], "caution": "Some of these results are doubtful; see the notes after them.", "substrate": {"formula": "BaTiO3", "space_group": "R3m", "lattice_lengths_A": [5.654, 5.654, 6.944], "face": "(11-20)", "cells_in_the_ending": 1, "outer_planes_before_relaxing": "O, BaTiO at 1.4 Å, O₂ at 2.8 Å (the cut goes through a plane of O₂, and leaves it partly filled, with O)", "on_the_relaxed_bare_face": "each element's outermost atom lies at a depth of 0.0 Å for O, 1.0 Å for Ba and 1.2 Å for Ti", "hse06_gap_eV": 3.67, "r2scan_rvv10_gap_without_spin_orbit_coupling_eV": 2.6, "spin_orbit_coupling_included": true, "bare_ionisation_energy_eV": 7.01, "bare_electron_affinity_eV": 3.35}, "film": {"formula": "BaZrN2", "space_group": "P4/nmm", "lattice_lengths_A": [4.163, 4.163, 8.362], "face": "(001)", "cells_in_the_ending": 1, "outer_planes_before_relaxing": "BaN, Zr at 2.2 Å, N₂ at 2.9 Å", "on_the_relaxed_bare_face": "each element's outermost atom lies at a depth of 0.0 Å for Ba, 0.3 Å for N and 2.3 Å for Zr", "note": "The lattice lengths are the unstrained crystal's, and the bare levels the strained film's.", "hse06_gap_eV": 1.98, "r2scan_rvv10_gap_without_spin_orbit_coupling_eV": 1.43, "spin_orbit_coupling_included": true, "bare_ionisation_energy_eV": 2.52, "bare_electron_affinity_eV": 0.54}, "fit": "4 cells of BaZrN₂(001) on 3 of BaTiO₃(11-20), with [110] along [1-102], in 68.0 Å² and 201 atoms; the film is strained by +2.0% and −3.8% in the plane and +1.4% along its normal", "values": {"valence_offset_eV": 3.11, "conduction_offset_eV": 1.43, "work_of_separation_J_per_m2": 0.56, "shortest_distance_across_A": 2.7, "interface_dipole_eV": -1.38, "alignment": "staggered (type II), with the lower conduction edge in BaTiO₃ and the higher valence edge in BaZrN₂"}, "standard_errors": {"valence_offset_eV": 0.2, "conduction_offset_eV": 0.2, "interface_dipole_eV": 0.2}, "definitions": {"valence_offset_eV": "The film's valence edge less the substrate's.", "conduction_offset_eV": "The film's conduction edge less the substrate's.", "work_of_separation_J_per_m2": "The energy to part the interface into two relaxed slabs, with the film still strained.", "shortest_distance_across_A": "The shortest distance between an atom of the substrate and one of the film.", "interface_dipole_eV": "How far joining raises the film's levels against the substrate's, from where a common vacuum level puts them.", "standard_errors": "Rough allowances for tied endings, a field in a slab, charge in r²SCAN's bands or a semimetal's gap on the k-mesh. They aren't statistical, and leave out the method's own error."}, "search": ["the learned potential PET-MAD, with D3's dispersion, relaxed 32 placings, and has a work of separation of 0.88 J/m² for this one", "BaTiO₃ ends, before relaxing and in one cell of its face, in O, BaTiO at 1.4 Å, O₂ at 2.8 Å (the cut goes through a plane of O₂, and leaves it partly filled, with O)", "BaZrN₂ ends, before relaxing and in one cell of its face, in BaN, Zr at 2.2 Å, N₂ at 2.9 Å"], "other_endings": [], "bonding": "shortest distance across 2.70 Å (Ba–O, the film's atom first); contacts within 1.17 times their covalent radii and 0.7 Å of both atoms' shortest: Ba–O 5.9 per nm² at 2.70–2.99 Å, Ba–Ba 1.5 per nm² at 3.63 Å", "structure": {"cell_A": [[0.015, 5.664, 0.0], [-12.005, 0.0, 0.0], [0.0, 0.0, 60.48]], "symbols": "O Ba Ti O O O Ba Ti O O O Ba Ti O O O Ba Ti O O O Ba Ti O O O Ba Ti O O O Ba Ti O O O Ba Ti O O O Ba Ti O O O Ba Ti O O O Ba Ti O O O Ba Ti O O O Ba Ti O O O Ba Ti O O O Ba Ti O O O Ba Ti O O O Ba Ti O O O Ba Ti O O O Ba Ti O O O Ba Ti O O O Ba Ti O O Ba N Zr N N Zr N Ba Ba N Zr N N Zr N Ba Ba N Zr N N Zr N Ba Ba N Zr N N Zr N Ba Ba N Zr N N Zr N Ba Ba N Zr N N Zr N Ba Ba N Zr N N Zr N Ba Ba N Zr N N Zr N Ba Ba N Zr N N Zr N Ba Ba N Zr N N Zr N Ba Ba N Zr N N Zr N Ba Ba N Zr N N Zr N Ba", "substrate_atoms": 105, "positions_from_the_learned_potential_A": [[-6.03, 4.23, 7.8], [-4.01, 5.64, 8.84], [-6.0, 3.03, 9.06], [-4.04, 2.67, 8.98], [-6.03, 4.16, 10.47], [-6.05, 1.24, 10.32], [-4.0, 2.82, 11.83], [-5.95, 0.08, 11.78], [-4.06, 5.61, 11.78], [-6.04, 1.34, 13.2], [-6.03, 4.17, 13.23], [-3.99, 5.66, 14.63], [-5.96, 2.89, 14.63], [-4.06, 2.77, 14.63], [-6.03, 4.17, 16.03], [-6.04, 1.34, 16.06], [-4.0, 2.83, 17.46], [-5.96, 0.05, 17.46], [-4.05, 5.6, 17.46], [-6.04, 1.34, 18.85], [-6.03, 4.17, 18.89], [-3.99, 5.66, 20.28], [-5.96, 2.89, 20.28], [-4.06, 2.77, 20.28], [-6.04, 4.18, 21.71], [-6.04, 1.35, 21.78], [-3.99, 2.78, 23.04], [-6.01, 0.02, 23.07], [-4.07, 5.58, 23.16], [-6.09, 1.2, 24.65], [-6.03, 4.1, 24.5], [-4.01, 5.55, 25.8], [-5.91, 2.88, 25.81], [-4.03, 2.54, 25.83], [-5.91, 3.96, 27.21], [-2.03, 4.23, 7.8], [-0.0, 5.64, 8.84], [-2.0, 3.03, 9.06], [-0.04, 2.67, 8.98], [-2.03, 4.16, 10.47], [-2.04, 1.24, 10.32], [0.0, 2.82, 11.83], [-1.94, 0.08, 11.78], [-0.06, 5.61, 11.78], [-2.04, 1.34, 13.2], [-2.03, 4.17, 13.23], [0.01, 5.66, 14.63], [-1.95, 2.89, 14.63], [-0.06, 2.77, 14.63], [-2.03, 4.17, 16.03], [-2.04, 1.34, 16.06], [0.0, 2.83, 17.46], [-1.96, 0.05, 17.46], [-0.05, 5.6, 17.46], [-2.04, 1.34, 18.85], [-2.03, 4.17, 18.89], [0.01, 5.66, 20.28], [-1.95, 2.89, 20.28], [-0.06, 2.77, 20.28], [-2.03, 4.17, 21.71], [-2.02, 1.34, 21.77], [-11.98, 2.78, 23.1], [-1.94, 0.03, 23.09], [-0.04, 5.56, 23.17], [-2.01, 1.21, 24.62], [-2.0, 4.11, 24.51], [-0.07, 5.56, 26.06], [-2.02, 2.91, 25.85], [-0.08, 2.58, 26.16], [-2.2, 4.03, 27.22], [-10.03, 4.23, 7.8], [-8.01, 5.64, 8.84], [-10.0, 3.03, 9.06], [-8.04, 2.67, 8.98], [-10.03, 4.16, 10.47], [-10.05, 1.24, 10.32], [-8.0, 2.82, 11.83], [-9.95, 0.08, 11.78], [-8.06, 5.61, 11.78], [-10.04, 1.34, 13.2], [-10.04, 4.17, 13.23], [-7.99, 5.66, 14.63], [-9.96, 2.89, 14.63], [-8.06, 2.77, 14.63], [-10.04, 4.17, 16.03], [-10.04, 1.34, 16.06], [-8.0, 2.83, 17.46], [-9.97, 0.05, 17.46], [-8.06, 5.6, 17.46], [-10.04, 1.34, 18.85], [-10.04, 4.17, 18.89], [-7.99, 5.66, 20.28], [-9.96, 2.89, 20.28], [-8.06, 2.77, 20.28], [-10.03, 4.14, 21.71], [-10.03, 1.31, 21.82], [-8.03, 2.78, 23.1], [-9.97, 0.03, 23.17], [-8.05, 5.56, 23.19], [-10.06, 1.17, 24.68], [-10.04, 4.04, 24.53], [-7.93, 5.54, 26.08], [-9.98, 2.96, 25.98], [-8.09, 2.6, 26.1], [-10.04, 4.3, 27.17], [-0.96, 5.46, 52.68], [-3.97, 5.45, 52.29], [-3.97, 5.45, 50.31], [-2.48, 4.04, 49.54], [-2.48, 1.2, 49.56], [-0.97, 5.45, 48.82], [-0.97, 5.46, 46.82], [-3.98, 5.46, 46.61], [-0.97, 5.46, 44.05], [-3.97, 5.46, 43.84], [-3.98, 5.46, 41.84], [-2.48, 4.04, 41.08], [-2.49, 1.21, 41.1], [-0.98, 5.46, 40.34], [-0.97, 5.46, 38.34], [-3.98, 5.46, 38.13], [-0.97, 5.46, 35.57], [-3.97, 5.46, 35.36], [-3.98, 5.44, 33.35], [-2.47, 4.04, 32.6], [-2.48, 1.2, 32.7], [-0.96, 5.48, 31.86], [-0.91, 5.51, 29.9], [-3.8, 5.2, 29.39], [-6.96, 5.46, 52.68], [-9.98, 5.45, 52.29], [-9.98, 5.45, 50.31], [-8.48, 4.04, 49.54], [-8.49, 1.2, 49.56], [-6.98, 5.45, 48.82], [-6.98, 5.46, 46.82], [-9.98, 5.46, 46.61], [-6.98, 5.46, 44.05], [-9.98, 5.46, 43.84], [-9.98, 5.46, 41.84], [-8.48, 4.04, 41.08], [-8.49, 1.21, 41.1], [-6.98, 5.46, 40.34], [-6.98, 5.46, 38.34], [-9.98, 5.46, 38.13], [-6.98, 5.46, 35.57], [-9.98, 5.46, 35.36], [-9.97, 5.45, 33.37], [-8.47, 4.05, 32.62], [-8.48, 1.21, 32.7], [-6.98, 5.48, 31.86], [-7.11, 5.52, 29.9], [-9.92, 5.4, 29.6], [-3.97, 2.63, 52.68], [-6.98, 2.61, 52.29], [-6.98, 2.62, 50.31], [-5.49, 1.2, 49.54], [-5.48, 4.04, 49.56], [-3.98, 2.62, 48.82], [-3.98, 2.62, 46.82], [-6.98, 2.63, 46.61], [-3.98, 2.63, 44.05], [-6.98, 2.62, 43.84], [-6.98, 2.63, 41.84], [-5.49, 1.21, 41.08], [-5.48, 4.04, 41.1], [-3.98, 2.62, 40.34], [-3.98, 2.62, 38.34], [-6.98, 2.63, 38.13], [-3.98, 2.63, 35.57], [-6.98, 2.62, 35.36], [-6.98, 2.63, 33.35], [-5.49, 1.2, 32.69], [-5.48, 4.04, 32.62], [-3.98, 2.59, 31.87], [-3.99, 2.6, 29.93], [-6.94, 2.73, 29.38], [-9.97, 2.63, 52.68], [-0.98, 2.61, 52.29], [-0.98, 2.62, 50.31], [-11.49, 1.2, 49.54], [-11.48, 4.04, 49.56], [-9.99, 2.62, 48.82], [-9.99, 2.62, 46.82], [-0.98, 2.63, 46.61], [-9.98, 2.63, 44.05], [-0.98, 2.62, 43.84], [-0.98, 2.63, 41.84], [-11.49, 1.21, 41.08], [-11.48, 4.04, 41.1], [-9.99, 2.62, 40.34], [-9.99, 2.62, 38.34], [-0.98, 2.63, 38.13], [-9.98, 2.63, 35.57], [-0.98, 2.62, 35.36], [-0.98, 2.63, 33.35], [-11.49, 1.2, 32.7], [-11.48, 4.05, 32.64], [-9.98, 2.61, 31.9], [-10.03, 2.54, 29.96], [-0.81, 2.71, 29.33]], "relaxed_positions_A": [[-6.03, 4.23, 7.8], [-4.01, 5.64, 8.84], [-6.0, 3.03, 9.06], [-4.04, 2.67, 8.98], [-6.03, 4.16, 10.47], [-6.05, 1.24, 10.32], [-4.0, 2.82, 11.83], [-5.95, 0.08, 11.78], [-4.06, 5.61, 11.78], [-6.04, 1.34, 13.2], [-6.03, 4.17, 13.23], [-3.99, 5.66, 14.63], [-5.96, 2.89, 14.63], [-4.06, 2.77, 14.63], [-6.03, 4.17, 16.03], [-6.04, 1.34, 16.06], [-4.0, 2.83, 17.46], [-5.96, 0.05, 17.46], [-4.05, 5.6, 17.46], [-6.04, 1.34, 18.85], [-6.03, 4.17, 18.89], [-3.99, 5.66, 20.28], [-5.96, 2.89, 20.28], [-4.06, 2.77, 20.28], [-6.03, 4.18, 21.69], [-6.04, 1.35, 21.76], [-4.0, 2.79, 23.04], [-6.01, 0.03, 23.09], [-4.06, 5.6, 23.15], [-6.09, 1.22, 24.62], [-6.03, 4.13, 24.47], [-4.02, 5.59, 25.84], [-5.95, 2.92, 25.8], [-4.03, 2.58, 25.79], [-5.89, 4.01, 27.18], [-2.03, 4.23, 7.8], [-0.0, 5.64, 8.84], [-2.0, 3.03, 9.06], [-0.04, 2.67, 8.98], [-2.03, 4.16, 10.47], [-2.04, 1.24, 10.32], [0.0, 2.82, 11.83], [-1.94, 0.08, 11.78], [-0.06, 5.61, 11.78], [-2.04, 1.34, 13.2], [-2.03, 4.17, 13.23], [0.01, 5.66, 14.63], [-1.95, 2.89, 14.63], [-0.06, 2.77, 14.63], [-2.03, 4.17, 16.03], [-2.04, 1.34, 16.06], [0.0, 2.83, 17.46], [-1.96, 0.05, 17.46], [-0.05, 5.6, 17.46], [-2.04, 1.34, 18.85], [-2.03, 4.17, 18.89], [0.01, 5.66, 20.28], [-1.95, 2.89, 20.28], [-0.06, 2.77, 20.28], [-2.03, 4.18, 21.69], [-2.02, 1.35, 21.76], [-11.98, 2.78, 23.11], [-1.94, 0.04, 23.09], [-0.04, 5.57, 23.14], [-2.0, 1.22, 24.61], [-2.0, 4.13, 24.48], [-0.08, 5.6, 26.11], [-2.04, 2.94, 25.83], [-0.06, 2.63, 26.12], [-2.2, 4.07, 27.18], [-10.03, 4.23, 7.8], [-8.01, 5.64, 8.84], [-10.0, 3.03, 9.06], [-8.04, 2.67, 8.98], [-10.03, 4.16, 10.47], [-10.05, 1.24, 10.32], [-8.0, 2.82, 11.83], [-9.95, 0.08, 11.78], [-8.06, 5.61, 11.78], [-10.04, 1.34, 13.2], [-10.04, 4.17, 13.23], [-7.99, 5.66, 14.63], [-9.96, 2.89, 14.63], [-8.06, 2.77, 14.63], [-10.04, 4.17, 16.03], [-10.04, 1.34, 16.06], [-8.0, 2.83, 17.46], [-9.97, 0.05, 17.46], [-8.06, 5.6, 17.46], [-10.04, 1.34, 18.85], [-10.04, 4.17, 18.89], [-7.99, 5.66, 20.28], [-9.96, 2.89, 20.28], [-8.06, 2.77, 20.28], [-10.03, 4.14, 21.69], [-10.03, 1.32, 21.8], [-8.04, 2.79, 23.11], [-9.98, 0.04, 23.18], [-8.05, 5.57, 23.16], [-10.06, 1.19, 24.67], [-10.04, 4.06, 24.5], [-7.93, 5.59, 26.14], [-9.99, 3.0, 25.97], [-8.07, 2.64, 26.06], [-10.03, 4.35, 27.13], [-0.96, 5.43, 52.64], [-3.97, 5.42, 52.25], [-3.97, 5.42, 50.27], [-2.47, 4.0, 49.5], [-2.48, 1.17, 49.52], [-0.97, 5.42, 48.78], [-0.97, 5.42, 46.78], [-3.97, 5.43, 46.57], [-0.97, 5.43, 44.01], [-3.97, 5.43, 43.8], [-3.97, 5.43, 41.8], [-2.47, 4.01, 41.04], [-2.48, 1.18, 41.06], [-0.97, 5.42, 40.3], [-0.97, 5.42, 38.3], [-3.97, 5.43, 38.09], [-0.97, 5.43, 35.53], [-3.97, 5.43, 35.32], [-3.97, 5.41, 33.32], [-2.47, 4.01, 32.51], [-2.47, 1.17, 32.66], [-0.96, 5.46, 31.81], [-0.92, 5.53, 29.83], [-3.79, 5.2, 29.44], [-6.96, 5.43, 52.64], [-9.97, 5.42, 52.25], [-9.97, 5.42, 50.27], [-8.47, 4.0, 49.5], [-8.48, 1.17, 49.52], [-6.97, 5.42, 48.78], [-6.97, 5.42, 46.78], [-9.97, 5.43, 46.57], [-6.97, 5.43, 44.01], [-9.97, 5.43, 43.8], [-9.97, 5.43, 41.8], [-8.48, 4.01, 41.04], [-8.48, 1.18, 41.06], [-6.97, 5.42, 40.3], [-6.97, 5.42, 38.3], [-9.97, 5.43, 38.09], [-6.97, 5.43, 35.53], [-9.97, 5.43, 35.32], [-9.97, 5.42, 33.33], [-8.47, 4.02, 32.53], [-8.48, 1.18, 32.65], [-6.97, 5.46, 31.81], [-7.08, 5.54, 29.83], [-9.91, 5.35, 29.64], [-3.97, 2.6, 52.64], [-6.98, 2.58, 52.25], [-6.98, 2.59, 50.27], [-5.48, 1.17, 49.5], [-5.47, 4.01, 49.52], [-3.98, 2.59, 48.78], [-3.98, 2.59, 46.78], [-6.98, 2.6, 46.57], [-3.98, 2.6, 44.01], [-6.98, 2.59, 43.8], [-6.98, 2.59, 41.8], [-5.48, 1.18, 41.04], [-5.47, 4.01, 41.06], [-3.98, 2.59, 40.3], [-3.98, 2.59, 38.3], [-6.98, 2.6, 38.09], [-3.98, 2.6, 35.53], [-6.98, 2.59, 35.32], [-6.98, 2.61, 33.32], [-5.49, 1.17, 32.65], [-5.48, 4.01, 32.53], [-3.97, 2.54, 31.83], [-4.01, 2.47, 29.87], [-6.88, 2.71, 29.41], [-9.97, 2.6, 52.64], [-0.98, 2.58, 52.25], [-0.97, 2.59, 50.27], [-11.48, 1.17, 49.5], [-11.48, 4.01, 49.52], [-9.98, 2.59, 48.78], [-9.98, 2.59, 46.78], [-0.98, 2.6, 46.57], [-9.98, 2.6, 44.01], [-0.98, 2.59, 43.8], [-0.98, 2.59, 41.8], [-11.49, 1.18, 41.04], [-11.48, 4.01, 41.06], [-9.98, 2.59, 40.3], [-9.98, 2.59, 38.3], [-0.98, 2.6, 38.09], [-9.98, 2.6, 35.53], [-0.98, 2.59, 35.32], [-0.98, 2.61, 33.32], [-11.48, 1.18, 32.65], [-11.47, 4.02, 32.55], [-9.98, 2.57, 31.84], [-10.04, 2.47, 29.87], [-0.81, 2.69, 29.33]], "largest_force_eV_per_A": 0.062}, "notes_on_the_results": {"warnings": ["The slab of BaTiO₃ carries a field, by which its levels are put 0.16 eV lower at the interface than in its middle. The values are less sure for that.", "BaTiO₃'s bare levels, and so the dipole, are those of its partly filled plane, and may be far from a real surface's. So may the line-up, where the crystals hardly bond.", "In r²SCAN's narrower gaps the two crystals' bands overlap, so charge that passes between them may make the offsets too small."]}, "run_times": ["structure search with the learned potential PET-MAD and D3 (201 atoms): 472 s on 16 vCPUs (AMD EPYC).", "r²SCAN+rVV10 potentials and edges of a bulk crystal in our DFT code, 2 runs (5 to 8 atoms): 4 to 8 s each on 16 vCPUs (AMD EPYC, Intel Xeon).", "HSE06 band edges of a bulk crystal in our DFT code, 2 runs (5 to 8 atoms): 6 to 23 s each on 16 vCPUs (AMD EPYC).", "r²SCAN+rVV10 relaxation of a slab in our DFT code, 3 runs (96 to 201 atoms): 179 to 980 s each on 16 vCPUs (Intel Xeon).", "r²SCAN+rVV10 single point of a slab in our DFT code, 3 runs (96 to 201 atoms): 56 to 499 s each on 16 vCPUs (Intel Xeon)."]}